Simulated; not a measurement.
{"formula": "Lu2Rh2O7", "space_group": "Fd-3m", "property": "Bader charges", "method": {"name": "r²SCAN, with Bader's analysis of the density", "program": "our DFT code", "known_error": "In our tests on over 100 crystals, our DFT code's and VASP's mean charges of an element differed by 0.01 e in the median, and by about 0.3 e at most, in perchlorates, where our DFT code's match a calculation with all the electrons."}, "notes": ["Sites are numbered by element in the order of the structure's list, and are given only where an element's atoms differ by 0.05 e or more.", "A Bader charge is not an oxidation state: in a salt it's usually smaller, and in an alloy it also counts how the atoms share the space.", "Our own script averages the atoms' charges, and gives any maximum of the density on a bond between two like atoms of a non-metal or metalloid to those atoms.", "Electrons between the atoms, as in an electride, count as an atom's unless the density has a maximum there.", "The remaining notes are on the crystal's structure and ground state.", "Without a U, r²SCAN can turn an insulating oxide or halide with moments into a metal.", "r²SCAN can give a metal moments that are too large, or that the real one lacks, and can choose the wrong order."], "caution": "The crystal's structure or ground state is in some doubt; see the notes after the results.", "values": {"mean_charges_e": {"Lu": 2.24, "Rh": 1.67, "O": -1.12}, "charges_of_unlike_sites_e": {"O1": -1.43, "O2": -1.07}, "mean_basin_volumes_Å3": {"Lu": 11.6, "Rh": 11.1, "O": 11.5}}, "structure": {"origin_choice": 2, "cell": {"a": 10.015}, "sites": [["Lu", "16c", 0, 0, 0], ["Rh", "16d", 0.5, 0.5, 0.5], ["O", "8a", 0.125, 0.125, 0.125], ["O", "48f", 0.4119, 0.125, 0.125]], "relaxed_in": "r²SCAN", "starting_structure": "a guess, made by putting other elements into another crystal's structure, and relaxing or resizing it with learned potentials"}, "ground_state": {"method": "r²SCAN", "program": "our DFT code", "energy_above_hull_meV_per_atom": 0, "magnetic_order": "ferromagnetic"}, "notes_on_the_results": {"notes": ["The remaining notes are on the crystal's structure and ground state.", "The Rh ions lie on a symmetry axis and, by a rough count from the net moment, may have their d level partly filled, and no run started from a Jahn–Teller distortion that alternates from ion to ion. So r²SCAN could have missed a gap that needs such a distortion, or an order of the orbitals or charges.", "The ground state leaves out spin–orbit coupling, which is strong on Rh, and can change or remove the moments, and with them the order and any gap."]}, "run_times": {"this_property": ["Our DFT code, r²SCAN single point with Bader charges (22 atoms, 8×8×8 k-mesh, spin-polarised): 18 s on 16 vCPUs (AMD EPYC)."]}}